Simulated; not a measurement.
{"material": "R-3m NaErS₂(10-14) on Ibam SiS₂(010)", "family": "junctions of semiconductors and insulators", "design": {"substrate": "SiS2", "film": "NaErS2", "fit": 1}, "method": "One abrupt interface between two stoichiometric slabs in vacuum, at 0 K, with the film strained to the substrate. Indices are on the axes of each space group's standard setting. Each crystal was relaxed beforehand in r²SCAN+rVV10 in VASP. The learned potential PET-MAD ranked its faces and endings, and with D3 chose the arrangement, and but for magnetic metals and some other magnets set the film's thinning and inner displacements and each slab's far face, which DFT holds as they are. r²SCAN+rVV10 in our DFT code (PAW, 480 eV, dipole correction) relaxed up to 6 Å on each side of the interface, and the same atoms of each slab alone, for up to three pairs of endings. The values are those of the pair with the highest work of separation less the cost of its two cuts, which is the potential's less what the bare slabs gain in DFT. Band edges are those of the unstrained bulk crystals in HSE06, plus any spin–orbit shift from r²SCAN in VASP, lined up by the atoms' potentials in each slab's middle, and followed to the interface along any field there.", "check_against_measurements": {"summary": "The valence offsets were compared with published measurements on 103 pairs, whatever face was measured, and the conduction offsets on 40, many of them derived from measured gaps. They were 0.91 and 0.93 eV off (root mean square). Half of the valence offsets were within 0.38 eV, but 19 missed by over 1 eV, and the worst by 3.9 eV. Sorted afterwards, those with a face that is said to be made neutral by a partly filled plane, or with a warning of a field, did no better than predicting no change, and those with a gap of over 6 eV were about 1.2 eV off. The work and the dipole are unchecked. About a fifth of the library was added after this comparison: most of its magnets, ordered alloys and semimetals, every crystal of over 24 atoms, and those with Pr, Nd or a noble gas.", "properties": {"valence offset": {"bar": "missed, with a mean error in a change of 0.92 eV, against a bar of 0.35 and 1.76 for predicting no change", "least_change_taken_as_resolved": "0.95 eV"}, "conduction offset": {"bar": "missed, with a mean error in a change of 0.70 eV, against a bar of 0.35 and 1.42 for predicting no change", "least_change_taken_as_resolved": "0.95 eV"}}}, "known_limit": "Where our DFT code holds a lanthanide's 4f shell in the core, it uses pslibrary's PAW files with an added f projector. That projector was set by agreement with VASP, so a repeat in VASP isn't wholly independent. Our DFT code often warns that a k-mesh, which is shifted off Γ, lacks the crystal's symmetry. For 107 bulk crystals with that warning, the HSE06 gaps were within 0.1 eV of VASP's. Its effect on the slabs is untested.", "warnings": ["The 4f electrons of Er are held in the core, as for a trivalent atom, by pslibrary's PAW files with an added f projector that was set by agreement with VASP.", "Nothing tests how far the two crystals would react in time, or whether this interface could be grown. Other faces, endings or oxygen contents can give very different values."], "substrate": {"formula": "SiS2", "space_group": "Ibam", "lattice_lengths_A": [5.58, 9.494, 5.525], "face": "(010)", "cells_in_the_ending": 1, "outer_planes_before_relaxing": "S₂, Si₂ at 1.1 Å, S₂ at 2.3 Å", "on_the_relaxed_bare_face": "each element's outermost atom lies at a depth of 0.0 Å for S and 1.2 Å for Si", "hse06_gap_eV": 3.88, "r2scan_rvv10_gap_without_spin_orbit_coupling_eV": 3.13, "spin_orbit_coupling_included": false, "bare_ionisation_energy_eV": 6.88, "bare_electron_affinity_eV": 3.01}, "film": {"formula": "NaErS2", "space_group": "R-3m", "lattice_lengths_A": [3.914, 3.914, 19.637], "face": "(10-14)", "cells_in_the_ending": 1, "outer_planes_before_relaxing": "NaErS₂, NaErS₂ at 2.9 Å", "on_the_relaxed_bare_face": "each element's outermost atom lies at a depth of 0.0 Å for S, 0.1 Å for Na and 0.3 Å for Er", "note": "The lattice lengths are the unstrained crystal's, and the bare levels the strained film's.", "hse06_gap_eV": 3.14, "r2scan_rvv10_gap_without_spin_orbit_coupling_eV": 2.64, "spin_orbit_coupling_included": true, "bare_ionisation_energy_eV": 5.76, "bare_electron_affinity_eV": 2.62}, "fit": "2 cells of NaErS₂(10-14) on 2 of SiS₂(010), with [20-2-1] along [101], in 61.6 Å² and 104 atoms; the film is strained by +0.4% and −1.4% in the plane and +0.5% along its normal", "values": {"valence_offset_eV": 1.58, "conduction_offset_eV": 0.84, "work_of_separation_J_per_m2": 0.38, "shortest_distance_across_A": 2.93, "interface_dipole_eV": 0.45, "alignment": "staggered (type II), with the lower conduction edge in SiS₂ and the higher valence edge in NaErS₂"}, "standard_errors": {}, "definitions": {"valence_offset_eV": "The film's valence edge less the substrate's.", "conduction_offset_eV": "The film's conduction edge less the substrate's.", "work_of_separation_J_per_m2": "The energy to part the interface into two relaxed slabs, with the film still strained.", "shortest_distance_across_A": "The shortest distance between an atom of the substrate and one of the film.", "interface_dipole_eV": "How far joining raises the film's levels against the substrate's, from where a common vacuum level puts them."}, "search": ["the learned potential PET-MAD, with D3's dispersion, relaxed 32 placings, and has a work of separation of 0.41 J/m² for this one", "SiS₂ ends, before relaxing and in one cell of its face, in S₂, Si₂ at 1.1 Å, S₂ at 2.3 Å", "NaErS₂ ends, before relaxing and in one cell of its face, in NaErS₂, NaErS₂ at 2.9 Å", "the potential has no spin, and was given Y in place of Er"], "other_endings": [], "bonding": "shortest distance across 2.93 Å (Na–S, the film's atom first); contacts within 1.17 times their covalent radii and 0.7 Å of both atoms' shortest: Na–S 3.2 per nm² at 2.93–2.95 Å, Er–S 3.2 per nm² at 3.00–3.01 Å", "structure": {"cell_A": [[5.525, 5.58, 0.0], [-5.525, 5.58, 0.0], [0.0, 0.0, 50.4]], "symbols": "S S Si Si S S S S Si Si S S S S Si Si S S S S Si Si S S S S Si Si S S S S Si Si S S S S Si Si S S S S Si Si S S S Na Er S S Na Er S S Na Er S S Na Er S S Na Er S S Na Er S S Na Er S S Na Er S S Na Er S S Na Er S S Na Er S S Na Er S S Na Er S S Na Er S", "substrate_atoms": 48, "positions_from_the_learned_potential_A": [[-0.0, 3.94, 6.9], [-2.76, 7.23, 6.9], [-1.38, 8.37, 8.05], [1.38, 2.79, 8.05], [-0.0, 1.63, 9.19], [2.76, 3.95, 9.19], [-2.76, 6.75, 11.76], [0.0, 4.41, 11.76], [1.38, 5.58, 12.89], [4.14, 5.58, 12.89], [2.76, 4.41, 14.02], [0.0, 1.17, 14.02], [0.0, 3.96, 16.51], [-2.76, 7.2, 16.51], [-1.38, 8.37, 17.63], [1.38, 2.79, 17.63], [0.0, 1.62, 18.76], [2.76, 3.96, 18.76], [-2.74, 6.73, 21.28], [0.02, 4.41, 21.29], [-4.13, 5.57, 22.39], [-1.35, 5.59, 22.41], [2.77, 4.4, 23.52], [0.01, 6.81, 23.49], [-0.0, 9.52, 6.9], [2.76, 7.23, 6.9], [-1.38, 2.79, 8.05], [1.38, 8.37, 8.05], [-0.0, 7.21, 9.19], [-2.77, 3.95, 9.19], [2.76, 6.75, 11.76], [0.0, 9.99, 11.76], [-4.14, 5.58, 12.89], [-1.38, 5.58, 12.89], [-2.76, 4.41, 14.02], [0.0, 6.75, 14.02], [0.0, 9.54, 16.51], [2.76, 7.2, 16.51], [-1.38, 2.79, 17.63], [1.38, 8.37, 17.63], [0.0, 7.2, 18.76], [-2.76, 3.96, 18.76], [2.77, 6.75, 21.26], [0.01, 10.0, 21.26], [1.39, 5.6, 22.41], [4.14, 5.58, 22.39], [-2.75, 4.34, 23.47], [0.01, 1.21, 23.48], [-2.48, 7.33, 43.5], [0.23, 1.69, 43.37], [2.91, 4.39, 43.2], [0.12, 9.93, 43.28], [3.01, 4.5, 40.55], [-2.57, 7.22, 40.55], [0.22, 10.04, 40.55], [0.16, 1.59, 40.44], [0.22, 10.07, 37.78], [2.94, 4.4, 37.69], [0.18, 1.61, 37.69], [-2.63, 7.1, 37.6], [0.18, 1.66, 34.98], [0.14, 9.94, 34.89], [-2.63, 7.15, 34.89], [2.85, 4.27, 34.8], [-2.63, 7.19, 32.17], [0.09, 1.52, 32.08], [2.86, 4.31, 32.08], [0.05, 9.8, 31.99], [2.88, 4.33, 29.35], [-2.69, 7.07, 29.19], [0.06, 9.84, 29.22], [0.02, 1.41, 29.2], [0.13, 9.89, 26.5], [2.78, 4.22, 26.46], [0.1, 1.49, 26.51], [-2.79, 6.96, 26.28], [0.28, 4.54, 43.5], [-2.53, 4.48, 43.37], [0.14, 7.18, 43.2], [2.88, 7.14, 43.28], [0.24, 7.29, 40.55], [0.19, 4.43, 40.55], [2.98, 7.25, 40.55], [-2.61, 4.38, 40.44], [2.98, 7.28, 37.78], [0.18, 7.19, 37.69], [-2.58, 4.4, 37.69], [0.14, 4.31, 37.6], [-2.58, 4.45, 34.98], [2.9, 7.15, 34.89], [0.14, 4.36, 34.89], [0.09, 7.06, 34.8], [0.14, 4.4, 32.17], [-2.67, 4.31, 32.08], [0.09, 7.1, 32.08], [2.81, 7.01, 31.99], [0.11, 7.12, 29.35], [0.07, 4.27, 29.19], [2.83, 7.06, 29.22], [-2.74, 4.21, 29.2], [2.88, 7.13, 26.49], [0.02, 6.99, 26.46], [-2.66, 4.31, 26.51], [-0.02, 4.13, 26.26]], "relaxed_positions_A": [[-0.0, 3.94, 6.9], [-2.76, 7.23, 6.9], [-1.38, 8.37, 8.05], [1.38, 2.79, 8.05], [-0.0, 1.63, 9.19], [2.76, 3.95, 9.19], [-2.76, 6.75, 11.76], [0.0, 4.41, 11.76], [1.38, 5.58, 12.89], [4.14, 5.58, 12.89], [2.76, 4.41, 14.02], [0.0, 1.17, 14.02], [0.0, 3.96, 16.51], [-2.76, 7.2, 16.51], [-1.38, 8.37, 17.63], [1.38, 2.79, 17.63], [0.0, 1.62, 18.76], [2.76, 3.96, 18.76], [-2.75, 6.73, 21.32], [0.01, 4.41, 21.31], [-4.14, 5.57, 22.44], [-1.36, 5.58, 22.45], [2.76, 4.39, 23.53], [0.01, 6.81, 23.5], [-0.0, 9.52, 6.9], [2.76, 7.23, 6.9], [-1.38, 2.79, 8.05], [1.38, 8.37, 8.05], [-0.0, 7.21, 9.19], [-2.77, 3.95, 9.19], [2.76, 6.75, 11.76], [0.0, 9.99, 11.76], [-4.14, 5.58, 12.89], [-1.38, 5.58, 12.89], [-2.76, 4.41, 14.02], [0.0, 6.75, 14.02], [0.0, 9.54, 16.51], [2.76, 7.2, 16.51], [-1.38, 2.79, 17.63], [1.38, 8.37, 17.63], [0.0, 7.2, 18.76], [-2.76, 3.96, 18.76], [2.77, 6.74, 21.28], [0.0, 10.01, 21.29], [1.39, 5.59, 22.43], [4.13, 5.58, 22.42], [-2.76, 4.32, 23.5], [-0.0, 1.22, 23.51], [-2.46, 7.35, 43.41], [0.25, 1.71, 43.27], [2.93, 4.41, 43.11], [0.14, 9.95, 43.19], [3.03, 4.52, 40.46], [-2.55, 7.24, 40.46], [0.24, 10.06, 40.45], [0.18, 1.61, 40.35], [0.24, 10.09, 37.69], [2.96, 4.42, 37.6], [0.2, 1.63, 37.6], [-2.61, 7.12, 37.5], [0.2, 1.68, 34.88], [0.16, 9.96, 34.79], [-2.6, 7.17, 34.79], [2.87, 4.29, 34.7], [-2.61, 7.21, 32.08], [0.11, 1.54, 31.99], [2.88, 4.33, 31.99], [0.07, 9.82, 31.9], [2.9, 4.36, 29.28], [-2.68, 7.08, 29.16], [0.07, 9.85, 29.17], [0.01, 1.41, 29.14], [0.14, 9.9, 26.46], [2.77, 4.21, 26.46], [0.09, 1.48, 26.5], [-2.81, 6.94, 26.23], [0.3, 4.56, 43.41], [-2.51, 4.5, 43.27], [0.17, 7.2, 43.11], [2.91, 7.16, 43.19], [0.27, 7.31, 40.46], [0.21, 4.45, 40.46], [3.0, 7.27, 40.45], [-2.59, 4.4, 40.35], [3.01, 7.3, 37.69], [0.2, 7.21, 37.6], [-2.56, 4.42, 37.6], [0.16, 4.33, 37.5], [-2.56, 4.47, 34.88], [2.92, 7.17, 34.79], [0.16, 4.38, 34.79], [0.11, 7.08, 34.7], [0.16, 4.42, 32.08], [-2.65, 4.33, 31.99], [0.11, 7.12, 31.99], [2.83, 7.03, 31.9], [0.14, 7.14, 29.28], [0.08, 4.28, 29.15], [2.83, 7.06, 29.17], [-2.75, 4.2, 29.14], [2.89, 7.14, 26.45], [0.02, 6.99, 26.45], [-2.67, 4.3, 26.5], [-0.05, 4.11, 26.21]], "largest_force_eV_per_A": 0.011}, "run_times": ["structure search with the learned potential PET-MAD and D3 (104 atoms): 159 s on 16 vCPUs (AMD EPYC).", "r²SCAN+rVV10 potentials and edges of a bulk crystal in our DFT code, 2 runs (4 to 6 atoms): 4 to 5 s each on 16 vCPUs (AMD EPYC).", "HSE06 band edges of a bulk crystal in our DFT code (6 atoms): 7 s on 16 vCPUs (AMD EPYC).", "HSE06 band edges of a bulk crystal in our DFT code (4 atoms): 14 s on 16 vCPUs (AMD EPYC).", "r²SCAN+rVV10 relaxation of a slab in our DFT code, 3 runs (48 to 104 atoms): 16 to 196 s each on 16 vCPUs (AMD EPYC, Intel Xeon).", "r²SCAN+rVV10 single point of a slab in our DFT code, 3 runs (48 to 104 atoms): 65 to 79 s each on 16 vCPUs (AMD EPYC, Intel Xeon)."]}